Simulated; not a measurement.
{"formula": "LaMgNiIn3", "space_group": "Pmma", "property": "Bader charges", "method": {"name": "r²SCAN, with Bader's analysis of the density", "program": "our DFT code", "known_error": "In our tests on over 100 crystals, our DFT code's and VASP's mean charges of an element differed by 0.01 e in the median, and by about 0.3 e at most, in perchlorates, where our DFT code's match a calculation with all the electrons."}, "notes": ["Sites are numbered by element in the order of the structure's list, and are given only where an element's atoms differ by 0.05 e or more.", "A Bader charge is not an oxidation state: in a salt it's usually smaller, and in an alloy it also counts how the atoms share the space.", "Our own script averages the atoms' charges, and gives any maximum of the density on a bond between two like atoms of a non-metal or metalloid to those atoms.", "Electrons between the atoms, as in an electride, count as an atom's unless the density has a maximum there."], "values": {"mean_charges_e": {"La": 1.33, "Mg": 1.51, "Ni": -1.12, "In": -0.57}, "charges_of_unlike_sites_e": {"In1": -0.77, "In2": -0.48}, "mean_basin_volumes_Å3": {"La": 24.6, "Mg": 6.7, "Ni": 20.0, "In": 27.3}}, "structure": {"cell": {"a": 8.282, "b": 4.302, "c": 7.477}, "sites": [["La", "2e", 0.25, 0, 0.398], ["Mg", "2a", 0, 0, 0], ["Ni", "2e", 0.25, 0, 0.799], ["In", "2f", 0.25, 0.5, 0.055], ["In", "4j", 0.0636, 0.5, 0.6988]], "relaxed_in": "r²SCAN", "starting_structure": "a guess, made by putting other elements into another crystal's structure, and relaxing or resizing it with learned potentials"}, "ground_state": {"method": "r²SCAN", "program": "our DFT code", "energy_above_hull_meV_per_atom": 0, "magnetic_order": "none"}, "run_times": {"this_property": ["Our DFT code, r²SCAN single point with Bader charges (12 atoms, 350 k-points): 21 s on 16 vCPUs (AMD EPYC)."]}}